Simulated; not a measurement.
{"material": "F-43m InAs(110) on P2₁/c SrNb₂O₆(010)", "family": "junctions of semiconductors and insulators", "design": {"substrate": "SrNb2O6", "film": "InAs", "fit": 1}, "method": "One abrupt interface between two stoichiometric slabs in vacuum, at 0 K, with the film strained to the substrate. Indices are on the axes of each space group's standard setting. Each crystal was relaxed beforehand in r²SCAN+rVV10 in VASP. The learned potential PET-MAD ranked its faces and endings, and with D3 chose the arrangement, and but for magnetic metals and some other magnets set the film's thinning and inner displacements and each slab's far face, which DFT holds as they are. r²SCAN+rVV10 in our DFT code (PAW, 480 eV, dipole correction) relaxed up to 6 Å on each side of the interface, and the same atoms of each slab alone, for up to three pairs of endings. The values are those of the pair with the highest work of separation less the cost of its two cuts, which is the potential's less what the bare slabs gain in DFT. Band edges are those of the unstrained bulk crystals in HSE06, plus any spin–orbit shift from r²SCAN in VASP, lined up by the atoms' potentials in each slab's middle, and followed to the interface along any field there.", "check_against_measurements": {"summary": "The valence offsets were compared with published measurements on 103 pairs, whatever face was measured, and the conduction offsets on 40, many of them derived from measured gaps. They were 0.91 and 0.93 eV off (root mean square). Half of the valence offsets were within 0.38 eV, but 19 missed by over 1 eV, and the worst by 3.9 eV. Sorted afterwards, those with a face that is said to be made neutral by a partly filled plane, or with a warning of a field, did no better than predicting no change, and those with a gap of over 6 eV were about 1.2 eV off. The work and the dipole are unchecked. About a fifth of the library was added after this comparison: most of its magnets, ordered alloys and semimetals, every crystal of over 24 atoms, and those with Pr, Nd or a noble gas.", "properties": {"valence offset": {"bar": "missed, with a mean error in a change of 0.92 eV, against a bar of 0.35 and 1.76 for predicting no change", "least_change_taken_as_resolved": "0.95 eV"}, "conduction offset": {"bar": "missed, with a mean error in a change of 0.70 eV, against a bar of 0.35 and 1.42 for predicting no change", "least_change_taken_as_resolved": "0.95 eV"}}}, "known_limit": "Our DFT code often warns that a k-mesh, which is shifted off Γ, lacks the crystal's symmetry. For 107 bulk crystals with that warning, the HSE06 gaps were within 0.1 eV of VASP's. Its effect on the slabs is untested.", "warnings": ["Only those faces of SrNb₂O₆ that have small cells were tried, so it may have one of lower energy.", "Nothing tests how far the two crystals would react in time, or whether this interface could be grown. Other faces, endings or oxygen contents can give very different values."], "caution": "Some of these results are doubtful; see the notes after them.", "substrate": {"formula": "SrNb2O6", "space_group": "P2_1/c", "lattice_lengths_A": [7.688, 5.586, 11.003], "face": "(010)", "cells_in_the_ending": 1, "outer_planes_before_relaxing": "O₂, O₃ at 0.4 Å, SrNb₂O at 1.0 Å, SrNb₂O at 1.4 Å", "on_the_relaxed_bare_face": "each element's outermost atom lies at a depth of 0.0 Å for O, 1.0 Å for Nb and 1.2 Å for Sr", "hse06_gap_eV": 4.51, "r2scan_rvv10_gap_without_spin_orbit_coupling_eV": 3.51, "spin_orbit_coupling_included": true, "bare_ionisation_energy_eV": 7.72, "bare_electron_affinity_eV": 3.21}, "film": {"formula": "InAs", "space_group": "F-43m", "lattice_lengths_A": [6.088, 6.088, 6.088], "face": "(110)", "cells_in_the_ending": 1, "outer_planes_before_relaxing": "InAs, InAs at 2.2 Å", "on_the_relaxed_bare_face": "each element's outermost atom lies at a depth of 0.0 Å for As and 0.7 Å for In", "note": "The lattice lengths are the unstrained crystal's, and the bare levels the strained film's.", "hse06_gap_eV": 0.29, "r2scan_rvv10_gap_without_spin_orbit_coupling_eV": 0.12, "spin_orbit_coupling_included": true, "bare_ionisation_energy_eV": 5.21, "bare_electron_affinity_eV": 4.92}, "fit": "3 cells of InAs(110) on 1 of SrNb₂O₆(010), with [1-1-2] along [100], in 84.6 Å² and 192 atoms; the film is strained by +4.4% and +3.0% in the plane and −2.4% along its normal", "values": {"valence_offset_eV": 3.18, "conduction_offset_eV": -1.04, "work_of_separation_J_per_m2": 0.3, "shortest_distance_across_A": 1.86, "interface_dipole_eV": 0.67, "alignment": "straddling (type I), with the lower conduction edge in InAs and the higher valence edge in InAs"}, "standard_errors": {}, "definitions": {"valence_offset_eV": "The film's valence edge less the substrate's.", "conduction_offset_eV": "The film's conduction edge less the substrate's.", "work_of_separation_J_per_m2": "The energy to part the interface into two relaxed slabs, with the film still strained.", "shortest_distance_across_A": "The shortest distance between an atom of the substrate and one of the film.", "interface_dipole_eV": "How far joining raises the film's levels against the substrate's, from where a common vacuum level puts them."}, "search": ["the learned potential PET-MAD, with D3's dispersion, relaxed 32 placings, and has a work of separation of 0.61 J/m² for this one", "SrNb₂O₆ ends, before relaxing and in one cell of its face, in O₂, O₃ at 0.4 Å, SrNb₂O at 1.0 Å, SrNb₂O at 1.4 Å", "InAs ends, before relaxing and in one cell of its face, in InAs, InAs at 2.2 Å"], "other_endings": [], "bonding": "shortest distance across 1.86 Å (As–O, the film's atom first); contacts within 1.17 times their covalent radii and 0.7 Å of both atoms' shortest: As–O 1.2 per nm² at 1.86 Å, In–O 2.4 per nm² at 2.16–2.29 Å, As–Nb 1.2 per nm² at 3.00 Å, As–Sr 1.2 per nm² at 3.10 Å, In–Sr 1.2 per nm² at 3.72 Å", "structure": {"cell_A": [[7.688, 0.0, 0.0], [0.068, 11.002, 0.0], [0.0, 0.0, 56.0]], "symbols": "O O O O O Sr Nb O Nb Nb O Nb Sr O O O O O O O O O O Sr Nb O Nb Nb O Nb Sr O O O O O O O O O O Sr Nb O Nb Nb O Nb Sr O O O O O O O O O O Sr Nb O Nb Nb O Nb Sr O O O O O O O O O O Sr Nb O Nb Nb O Nb Sr O O O O O O O O O O Sr Nb O Nb Nb O Nb Sr O O O O O O O O O O Sr Nb O Nb Nb O Nb Sr O O O O O In As In As In As In As In As In As In As In As In As In As In As In As In As In As In As In As In As In As In As In As In As In As In As In As In As In As In As In As In As In As In As In As In As", "substrate_atoms": 126, "positions_from_the_learned_potential_A": [[3.73, 0.2, 7.02], [0.1, 0.2, 7.02], [5.83, 9.2, 7.36], [3.61, 3.3, 7.45], [0.25, 3.3, 7.46], [5.8, 6.05, 8.24], [4.01, 9.54, 8.01], [5.77, 1.58, 8.34], [7.74, 9.54, 8.02], [0.03, 1.71, 8.23], [1.99, 9.26, 7.9], [3.83, 1.71, 8.23], [1.95, 4.87, 8.48], [7.53, 7.68, 8.81], [4.09, 7.69, 8.81], [1.93, 1.41, 8.82], [7.54, 10.48, 9.54], [4.18, 10.47, 9.54], [4.13, 5.15, 9.7], [7.46, 5.14, 9.71], [1.95, 6.83, 10.2], [4.1, 2.29, 10.23], [7.47, 2.27, 10.24], [2.0, 10.73, 10.8], [3.75, 7.1, 10.73], [1.95, 3.94, 10.82], [7.73, 7.11, 10.75], [0.08, 3.9, 11.13], [5.8, 7.09, 10.92], [4.01, 3.91, 11.15], [5.78, 0.52, 11.12], [0.44, 8.68, 11.72], [3.5, 8.67, 11.73], [5.8, 4.04, 11.74], [0.26, 5.81, 12.17], [3.66, 5.8, 12.17], [3.59, 0.29, 12.53], [0.27, 0.29, 12.53], [5.84, 9.58, 12.96], [3.47, 3.17, 12.97], [0.4, 3.18, 13.0], [5.8, 5.93, 13.56], [4.08, 9.43, 13.56], [5.76, 1.62, 13.57], [0.15, 9.42, 13.6], [7.61, 1.59, 13.91], [1.99, 9.39, 13.94], [3.68, 1.57, 13.95], [1.95, 5.08, 13.95], [7.36, 7.82, 14.51], [4.29, 7.83, 14.54], [1.91, 1.42, 14.55], [7.49, 10.72, 14.98], [4.17, 10.72, 14.98], [4.14, 5.22, 15.32], [7.46, 5.21, 15.33], [1.95, 6.92, 15.75], [4.26, 2.33, 15.76], [7.33, 2.32, 15.79], [1.99, 10.58, 16.35], [3.71, 7.07, 16.36], [1.96, 3.88, 16.36], [7.64, 7.09, 16.39], [0.11, 3.91, 16.7], [5.8, 7.12, 16.73], [4.04, 3.93, 16.74], [5.77, 0.42, 16.75], [0.43, 8.68, 17.3], [3.5, 8.67, 17.33], [5.81, 4.08, 17.34], [0.3, 5.79, 17.77], [3.62, 5.79, 17.78], [3.59, 0.29, 18.11], [0.27, 0.29, 18.12], [5.84, 9.58, 18.55], [3.47, 3.17, 18.56], [0.4, 3.18, 18.59], [5.8, 5.93, 19.14], [4.08, 9.43, 19.15], [5.76, 1.62, 19.16], [0.15, 9.42, 19.19], [7.61, 1.59, 19.49], [1.99, 9.39, 19.53], [3.68, 1.57, 19.53], [1.95, 5.08, 19.54], [7.36, 7.82, 20.1], [4.29, 7.83, 20.13], [1.91, 1.42, 20.14], [7.49, 10.72, 20.56], [4.17, 10.72, 20.57], [4.12, 5.22, 20.93], [7.47, 5.21, 20.92], [1.96, 6.95, 21.4], [4.25, 2.32, 21.41], [7.32, 2.32, 21.41], [1.97, 10.55, 21.9], [3.76, 7.08, 21.92], [1.95, 3.93, 22.14], [7.66, 7.16, 21.97], [7.71, 3.93, 22.29], [5.8, 7.12, 22.32], [3.99, 3.92, 22.33], [5.79, 0.36, 22.31], [0.33, 8.78, 22.88], [3.59, 8.71, 22.89], [5.8, 4.13, 22.91], [0.28, 5.87, 23.37], [3.66, 5.85, 23.41], [3.54, 0.39, 23.67], [0.3, 0.5, 23.7], [5.78, 9.72, 24.26], [3.59, 3.26, 24.27], [0.25, 3.3, 24.26], [5.85, 6.0, 24.64], [3.92, 9.27, 24.75], [5.71, 1.65, 25.06], [7.7, 9.35, 24.84], [0.13, 1.61, 25.14], [2.0, 9.33, 24.94], [3.81, 1.54, 25.04], [1.93, 5.02, 24.88], [7.3, 7.8, 25.57], [4.32, 7.76, 25.71], [1.96, 1.76, 25.8], [7.6, 10.81, 26.17], [4.01, 10.74, 26.23], [1.52, 4.08, 48.28], [6.9, 2.97, 48.98], [5.71, 3.82, 46.76], [5.79, 6.52, 46.68], [1.85, 3.82, 44.56], [7.0, 2.88, 44.6], [5.7, 3.81, 42.48], [5.76, 6.53, 42.48], [1.86, 3.81, 40.38], [7.02, 2.86, 40.38], [5.7, 3.81, 38.28], [3.18, 2.86, 38.28], [1.86, 3.81, 36.18], [7.02, 2.86, 36.18], [5.7, 3.81, 34.08], [5.76, 6.53, 34.08], [1.84, 3.85, 32.07], [7.03, 2.87, 31.95], [5.74, 3.85, 29.86], [5.75, 6.54, 29.79], [1.59, 3.99, 28.48], [7.0, 3.01, 27.64], [6.62, 0.41, 48.28], [4.38, 10.3, 48.98], [3.13, 0.15, 46.76], [3.2, 2.85, 46.68], [6.95, 0.15, 44.56], [4.48, 10.21, 44.6], [3.12, 0.15, 42.48], [3.18, 2.86, 42.48], [6.96, 0.15, 40.38], [4.5, 10.2, 40.38], [3.12, 0.15, 38.28], [0.66, 10.2, 38.28], [6.96, 0.15, 36.18], [4.5, 10.2, 36.18], [3.12, 0.15, 34.08], [3.18, 2.86, 34.08], [6.94, 0.16, 32.04], [4.51, 10.17, 31.96], [2.99, 0.2, 30.0], [3.27, 2.83, 30.01], [6.9, 0.36, 28.15], [4.51, 10.28, 27.97], [4.1, 7.75, 48.28], [1.79, 6.63, 48.98], [0.61, 7.48, 46.76], [0.68, 10.19, 46.68], [4.44, 7.49, 44.56], [1.9, 6.54, 44.6], [0.6, 7.48, 42.48], [0.66, 10.2, 42.48], [4.44, 7.48, 40.38], [1.92, 6.53, 40.38], [0.6, 7.48, 38.28], [5.76, 6.53, 38.28], [4.44, 7.48, 36.18], [1.92, 6.53, 36.18], [0.6, 7.48, 34.08], [0.66, 10.2, 34.08], [4.45, 7.45, 31.98], [1.9, 6.54, 31.95], [0.59, 7.43, 29.83], [0.65, 10.13, 29.96], [4.12, 7.57, 27.98], [1.76, 6.47, 27.66]], "relaxed_positions_A": [[3.73, 0.2, 7.02], [0.1, 0.2, 7.02], [5.83, 9.2, 7.36], [3.61, 3.3, 7.45], [0.25, 3.3, 7.46], [5.8, 6.05, 8.24], [4.01, 9.54, 8.01], [5.77, 1.58, 8.34], [7.74, 9.54, 8.02], [0.03, 1.71, 8.23], [1.99, 9.26, 7.9], [3.83, 1.71, 8.23], [1.95, 4.87, 8.48], [7.53, 7.68, 8.81], [4.09, 7.69, 8.81], [1.93, 1.41, 8.82], [7.54, 10.48, 9.54], [4.18, 10.47, 9.54], [4.13, 5.15, 9.7], [7.46, 5.14, 9.71], [1.95, 6.83, 10.2], [4.1, 2.29, 10.23], [7.47, 2.27, 10.24], [2.0, 10.73, 10.8], [3.75, 7.1, 10.73], [1.95, 3.94, 10.82], [7.73, 7.11, 10.75], [0.08, 3.9, 11.13], [5.8, 7.09, 10.92], [4.01, 3.91, 11.15], [5.78, 0.52, 11.12], [0.44, 8.68, 11.72], [3.5, 8.67, 11.73], [5.8, 4.04, 11.74], [0.26, 5.81, 12.17], [3.66, 5.8, 12.17], [3.59, 0.29, 12.53], [0.27, 0.29, 12.53], [5.84, 9.58, 12.96], [3.47, 3.17, 12.97], [0.4, 3.18, 13.0], [5.8, 5.93, 13.56], [4.08, 9.43, 13.56], [5.76, 1.62, 13.57], [0.15, 9.42, 13.6], [7.61, 1.59, 13.91], [1.99, 9.39, 13.94], [3.68, 1.57, 13.95], [1.95, 5.08, 13.95], [7.36, 7.82, 14.51], [4.29, 7.83, 14.54], [1.91, 1.42, 14.55], [7.49, 10.72, 14.98], [4.17, 10.72, 14.98], [4.14, 5.22, 15.32], [7.46, 5.21, 15.33], [1.95, 6.92, 15.75], [4.26, 2.33, 15.76], [7.33, 2.32, 15.79], [1.99, 10.58, 16.35], [3.71, 7.07, 16.36], [1.96, 3.88, 16.36], [7.64, 7.09, 16.39], [0.11, 3.91, 16.7], [5.8, 7.12, 16.73], [4.04, 3.93, 16.74], [5.77, 0.42, 16.75], [0.43, 8.68, 17.3], [3.5, 8.67, 17.33], [5.81, 4.08, 17.34], [0.3, 5.79, 17.77], [3.62, 5.79, 17.78], [3.59, 0.29, 18.11], [0.27, 0.29, 18.12], [5.84, 9.58, 18.55], [3.47, 3.17, 18.56], [0.4, 3.18, 18.59], [5.8, 5.93, 19.14], [4.08, 9.43, 19.15], [5.76, 1.62, 19.16], [0.15, 9.42, 19.19], [7.61, 1.59, 19.49], [1.99, 9.39, 19.53], [3.68, 1.57, 19.53], [1.95, 5.08, 19.54], [7.36, 7.82, 20.1], [4.29, 7.83, 20.13], [1.91, 1.42, 20.14], [7.49, 10.72, 20.56], [4.17, 10.72, 20.57], [4.12, 5.22, 20.92], [7.48, 5.24, 20.91], [1.97, 6.98, 21.41], [4.25, 2.3, 21.37], [7.32, 2.3, 21.38], [1.97, 10.54, 21.94], [3.86, 7.04, 21.94], [1.96, 3.89, 22.04], [7.76, 7.12, 21.95], [7.67, 3.91, 22.29], [5.81, 7.1, 22.33], [3.93, 3.89, 22.32], [5.78, 0.36, 22.34], [0.32, 8.76, 22.89], [3.59, 8.7, 22.9], [5.79, 4.12, 22.86], [0.29, 5.82, 23.37], [3.65, 5.79, 23.4], [3.56, 0.37, 23.69], [0.28, 0.48, 23.69], [5.78, 9.71, 24.29], [3.61, 3.22, 24.22], [0.27, 3.26, 24.18], [5.85, 5.96, 24.64], [3.9, 9.25, 24.75], [5.73, 1.66, 25.06], [7.69, 9.34, 24.84], [0.13, 1.58, 25.14], [1.99, 9.36, 24.95], [3.81, 1.51, 25.08], [1.93, 4.95, 24.88], [7.3, 7.78, 25.58], [4.29, 7.72, 25.69], [1.96, 1.82, 25.83], [7.63, 10.81, 26.18], [3.98, 10.75, 26.25], [1.53, 4.02, 48.27], [6.91, 2.91, 48.98], [5.72, 3.76, 46.76], [5.8, 6.46, 46.67], [1.86, 3.76, 44.56], [7.01, 2.82, 44.6], [5.72, 3.76, 42.48], [5.77, 6.47, 42.48], [1.87, 3.76, 40.38], [7.03, 2.8, 40.38], [5.72, 3.76, 38.28], [3.19, 2.8, 38.28], [1.87, 3.76, 36.18], [7.03, 2.8, 36.18], [5.72, 3.76, 34.08], [5.77, 6.47, 34.08], [1.83, 3.81, 32.06], [7.02, 2.81, 31.95], [5.71, 3.83, 29.86], [5.7, 6.51, 29.75], [1.58, 3.89, 28.43], [6.95, 3.04, 27.62], [6.63, 0.36, 48.27], [4.39, 10.24, 48.98], [3.14, 0.09, 46.76], [3.21, 2.79, 46.67], [6.97, 0.1, 44.56], [4.49, 10.15, 44.6], [3.13, 0.09, 42.48], [3.19, 2.8, 42.48], [6.97, 0.09, 40.38], [4.52, 10.14, 40.38], [3.13, 0.09, 38.28], [0.67, 10.14, 38.28], [6.97, 0.09, 36.18], [4.52, 10.14, 36.18], [3.13, 0.09, 34.08], [3.19, 2.8, 34.08], [6.94, 0.09, 32.02], [4.5, 10.12, 31.94], [2.99, 0.14, 29.95], [3.24, 2.77, 30.02], [6.89, 0.41, 28.14], [4.55, 10.23, 27.94], [4.12, 7.69, 48.27], [1.81, 6.58, 48.98], [0.62, 7.43, 46.76], [0.69, 10.13, 46.67], [4.45, 7.43, 44.56], [1.91, 6.49, 44.6], [0.61, 7.42, 42.48], [0.67, 10.14, 42.48], [4.46, 7.42, 40.38], [1.93, 6.47, 40.38], [0.61, 7.42, 38.28], [5.77, 6.47, 38.28], [4.46, 7.42, 36.18], [1.93, 6.47, 36.18], [0.61, 7.42, 34.08], [0.67, 10.14, 34.08], [4.44, 7.4, 31.96], [1.89, 6.49, 31.94], [0.54, 7.38, 29.81], [0.64, 10.09, 29.92], [4.02, 7.55, 27.96], [1.69, 6.38, 27.62]], "largest_force_eV_per_A": 0.047}, "notes_on_the_results": {"warnings": ["r²SCAN all but closes InAs's gap, so its edges are less sure.", "The joined cell has next to no gap in r²SCAN, so the offsets depend on how the states there are filled."]}, "run_times": ["structure search with the learned potential PET-MAD and D3 (192 atoms): 366 s on 16 vCPUs (Intel Xeon).", "r²SCAN+rVV10 potentials and edges of a bulk crystal in our DFT code, 2 runs (2 to 36 atoms): 4 to 17 s each on 16 vCPUs (AMD EPYC).", "HSE06 band edges of a bulk crystal in our DFT code (36 atoms): 12 s on 60 vCPUs (AMD EPYC).", "HSE06 band edges of a bulk crystal in our DFT code (2 atoms): 6 s on 16 vCPUs (AMD EPYC).", "r²SCAN+rVV10 relaxation of a slab in our DFT code, 3 runs (66 to 192 atoms): 96 to 1,040 s each on 16 vCPUs (AMD EPYC).", "r²SCAN+rVV10 single point of a slab in our DFT code, 3 runs (66 to 192 atoms): 68 to 402 s each on 16 vCPUs (AMD EPYC)."]}